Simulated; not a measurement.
{"material": "amorphous Si₂₀Se₆₁.₆Te₁₈.₄", "family": "chalcogenide glasses", "design": {"Ge": 0, "As": 0, "Sb": 0, "Si": 20, "Ga": 0, "chalcogens": {"Se": 77, "Te": 23}}, "nominal_atomic_percent": {"Si": 20, "Se": 61.6, "Te": 18.4}, "method": "One small cell of this glass, which a learned potential quenched from the melt. r²SCAN-D3 in the DFT code relaxed the atoms without spin, in a cell whose volume the potential had set, and HSE06 was run on the result. A gap lies between a cell's highest filled and lowest empty levels at Γ. The gap without tail states leaves about four orbitals per hundred atoms out of each band. The formation energy is from the elements' crystals, with no correction. The quench is many orders of magnitude faster than any real melt's, and the glass has no hydrogen or pores, so a deposited film may be denser or lighter. This composition may crystallise or unmix when it is really melted. In tests r²SCAN-D3 lowered the potential's resting cells by 20 to 75 meV/atom, so the potential's structures are approximate.", "check_against_measurements": "None of these values has been checked against measurements.", "atoms_in_the_cell": {"Se": 49, "Si": 16, "Te": 14}, "shows_crystalline_order": false, "formation_energy_ev_per_atom": -0.194, "r2scan_gap_ev": 0.077, "r2scan_gap_without_tail_states_ev": 1.725, "hse06_gap_ev": 0.239, "hse06_gap_without_tail_states_ev": 2.261, "relaxation": {"converged": true, "steps": 19, "energy_change_ev": -2.342, "largest_force_left_ev_per_angstrom": 0.043}, "structure_from_the_learned_potential": {"cubic_cell_side_angstrom": 13.818, "positions_angstrom": {"Se": [[11.877, 6.757, 1.915], [1.66, 7.513, 1.8], [6.969, 6.115, 4.997], [11.205, 11.892, 3.984], [9.498, 12.503, 0.127], [10.451, 2.291, 1.318], [10.424, 10.574, 11.356], [13.742, 1.511, 8.683], [5.187, 2.093, 0.38], [6.118, 0.402, 12.845], [0.72, 12.646, 5.506], [1.47, 2.432, 5.419], [6.942, 11.675, 10.273], [0.939, 2.182, 1.101], [4.494, 0.366, 5.106], [7.042, 9.713, 13.585], [3.413, 10.478, 0.33], [10.571, 0.999, 6.487], [13.245, 9.224, 12.992], [4.614, 3.737, 6.893], [5.419, 7.976, 2.462], [0.301, 11.248, 1.83], [8.405, 3.775, 7.693], [9.781, 11.629, 7.704], [2.731, 11.952, 11.036], [13.214, 9.15, 4.753], [1.76, 8.065, 10.304], [11.52, 1.613, 13.171], [8.613, 8.533, 9.145], [9.517, 8.77, 5.433], [7.765, 2.32, 4.559], [4.407, 3.774, 3.377], [6.717, 3.921, 0.384], [8.284, 3.342, 12.525], [3.371, 6.859, 5.383], [6.804, 0.216, 7.347], [13.762, 5.761, 12.774], [11.716, 13.106, 13.456], [9.622, 7.02, 12.49], [5.98, 11.838, 2.534], [12.093, 7.477, 9.747], [3.256, 0.088, 3.063], [13.0, 4.707, 7.225], [5.552, 1.173, 10.688], [2.844, 10.224, 4.114], [13.409, 1.018, 2.66], [1.677, 0.209, 11.435], [10.341, 4.952, 4.568], [12.704, 13.286, 9.271]], "Si": [[11.088, 9.602, 4.059], [5.409, 9.989, 1.344], [7.218, 0.037, 9.593], [10.601, 13.632, 8.432], [8.397, 1.731, 6.676], [13.408, 11.31, 4.021], [1.281, 0.561, 4.116], [10.23, 8.369, 10.744], [4.893, 5.161, 5.134], [3.743, 2.521, 5.181], [8.332, 4.33, 5.469], [13.636, 7.597, 11.444], [2.045, 9.766, 2.022], [4.444, 8.637, 4.421], [13.576, 7.417, 0.528], [8.937, 10.748, 9.629]], "Te": [[3.983, 9.426, 8.22], [5.923, 9.828, 6.083], [7.793, 10.587, 3.967], [9.424, 0.955, 10.346], [2.26, 0.252, 0.125], [10.371, 8.797, 1.749], [3.036, 5.859, 10.524], [12.256, 3.474, 9.298], [4.52, 6.488, 12.727], [5.606, 8.771, 11.671], [8.435, 5.329, 10.941], [11.11, 6.38, 6.544], [3.095, 11.978, 8.531], [8.804, 0.432, 1.867]]}}, "structure_relaxed_by_dft": {"cubic_cell_side_angstrom": 13.818, "positions_angstrom": {"Se": [[11.524, 6.738, 1.671], [1.248, 7.595, 2.261], [7.084, 6.313, 5.561], [11.014, 12.011, 3.898], [9.133, 12.219, 0.189], [10.065, 1.705, 1.996], [10.728, 10.542, 11.094], [0.232, 1.364, 8.128], [5.422, 2.556, 13.767], [6.421, 0.57, 13.013], [0.45, 13.23, 5.245], [1.523, 2.818, 4.862], [7.12, 11.467, 10.025], [1.094, 2.241, 0.452], [4.497, 0.615, 4.853], [6.744, 9.563, 13.508], [3.17, 10.317, 0.349], [10.612, 1.067, 6.351], [13.442, 8.958, 12.889], [4.454, 3.768, 6.919], [5.128, 7.97, 2.558], [0.272, 11.419, 1.855], [8.544, 3.748, 7.915], [9.948, 11.56, 7.498], [2.081, 11.416, 10.984], [13.267, 9.608, 5.102], [1.632, 7.15, 10.005], [10.852, 1.456, 13.629], [8.83, 8.417, 9.015], [9.617, 8.747, 5.52], [7.679, 2.536, 4.712], [4.663, 4.275, 3.44], [7.316, 3.811, 0.586], [8.647, 3.734, 12.488], [3.49, 7.08, 5.748], [6.909, 0.247, 7.359], [0.054, 5.485, 13.055], [11.31, 12.978, 0.091], [9.343, 7.428, 12.594], [5.973, 11.641, 2.529], [12.064, 7.088, 9.917], [3.31, 0.193, 2.816], [13.496, 4.905, 7.224], [5.64, 0.886, 10.677], [2.757, 10.389, 4.164], [13.538, 1.206, 2.092], [0.952, 13.244, 11.801], [10.391, 4.843, 4.707], [12.884, 13.301, 8.913]], "Si": [[11.155, 9.734, 4.265], [5.195, 9.932, 1.311], [7.344, 13.704, 9.589], [10.715, 13.584, 8.208], [8.472, 1.793, 6.729], [13.259, 11.605, 3.991], [1.299, 0.877, 3.698], [10.319, 8.31, 10.753], [5.02, 5.384, 5.412], [3.793, 2.784, 4.961], [8.409, 4.449, 5.741], [13.714, 7.142, 11.503], [1.855, 9.806, 2.154], [4.365, 8.83, 4.518], [13.478, 7.281, 0.638], [9.167, 10.639, 9.415]], "Te": [[3.776, 9.618, 8.046], [6.021, 10.233, 5.905], [7.893, 10.074, 3.804], [9.604, 0.746, 10.245], [2.663, 0.46, 13.491], [10.828, 9.189, 1.821], [3.27, 5.352, 10.808], [13.283, 3.486, 9.325], [4.091, 6.507, 13.088], [5.287, 8.574, 11.673], [7.943, 5.804, 11.227], [11.481, 6.274, 6.501], [2.996, 12.071, 8.642], [8.103, 0.045, 1.959]]}}, "run_times": ["a learned potential's quench at 0.5 K/ps in LAMMPS, 4 melts to a run, 4 runs (399 to 401 atoms): 4,323 to 6,240 s each on 4 vCPUs (AMD EPYC).", "a learned potential's quench of 6 small cells in LAMMPS (81 atoms): 322 s on 4 vCPUs (AMD EPYC).", "r²SCAN-D3 relaxation, 6 runs (79 to 81 atoms): 148 to 479 s each on 16 vCPUs (Intel Xeon).", "r²SCAN-D3 single point, 6 runs (79 to 81 atoms): 9 to 21 s each on 16 vCPUs (Intel Xeon).", "HSE06 single point, 6 runs (79 to 81 atoms): 41 to 73 s each on 16 vCPUs (Intel Xeon)."]}